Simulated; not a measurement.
{"reaction": "Sn(CH3)4 + SiCl2 → Sn(SiCl2CH3)(CH3)3", "what": "Insertion in the gas: SiCl2 inserts into the Sn–CH3 bond.", "about": "One reaction of two uncharged molecules in the gas. The first is a precursor for atomic layer or chemical vapour deposition, a fragment of one or the product of its earlier exchanges, and the other a co-reactant, etchant, by-product or radical that it may meet. Such reactions run where doses overlap, and are only analogues of those on a surface. The reaction was listed by rule, so the same pair may react faster in another way, and its molecules may never have been made. Each is taken as a monomer, though some, such as BH3 and many of Al's, dimerise. Formulas show which atoms are joined, and no multiple bonds.", "method": {"program": "PySCF 2.15.1, in Gaussian basis sets with density fitting. Elements beyond Kr have scalar-relativistic core potentials, and lighter ones no relativity.", "search": "The learned potential OrbMol-v2 searched each molecule's shapes, conformers and spins. It sought the path from random guesses with the bonds half made, and by drawing the free molecules together, and followed each saddle down on both sides. Isomers of one complex are taken to interconvert freely.", "structures": "The lowest few forms of each molecule and the lowest path's saddles were relaxed in ωB97X-D3(BJ), in def2-TZVP with def2-SVP on C and H. So were that path's intermediates, and the reactants' complex and the deepest one where the potential binds them by over 34 kJ/mol, in one whole spin. That functional also gave the harmonic vibrations (by finite differences), the dipoles, the Mayer bond orders and the Hirshfeld charges, whose free atoms are spherical, spin-restricted Hartree–Fock ones.", "energies": "Single points on those structures in def2-TZVPD, with no counterpoise correction. ωB97M-V is the main method, and each molecule has the spin that is lowest in it. Open shells are unrestricted, and so is a singlet saddle, pair's complex or molecule with a partly filled d shell, where ωB97X-D3(BJ) finds that lower. Those states were tested for stability only in that functional, from which the others start. The d⁰ molecules of Cr, Ru and Os were tested too, unless a doubt says otherwise, but are taken as open shells only where all four functionals prefer that by 8 kJ/mol or more, since exact exchange favours it. Other singlet molecules are restricted and untested. r²SCAN has no exact exchange, and usually puts barriers too low. Spin–orbit coupling is left out, but for the levels of free O, OH and halogen atoms, which are from separate first-order PBE0 runs in our DFT code.", "CCSD(T)": "On restricted Hartree–Fock orbitals with a frozen core, in def2-TZVPP, plus MP2's change on going to def2-QZVPP. It isn't extrapolated to a complete basis. Transition metals' outer s and p shells, and the d shells of Ga to Br and In to I, are correlated in these valence bases with no counterpoise correction, which overbinds their saddles and complexes (by up to 26 kJ/mol, or 39%, in a few tests in MP2).", "thermal_terms": "Ideal gases at 1 bar, of rigid rotors with unscaled harmonic vibrations, each in one conformer. The entropy of modes under about 100 cm⁻¹ is damped by Grimme's formula. All the methods share these terms.", "rates": "Transition-state theory from the free reactants over each saddle, with Eckart's tunnelling. That is in series with their meeting, as hard spheres 5 Å across, and with the products' parting, by detailed balance with such a meeting (or for a single product, with its falling apart at kT/h). They're forward rates, in the limit of high pressure, with any complex in a steady state. An error of 10 kJ/mol changes one eightfold at 300 °C. The shared entropies' error can be tenfold too, and isn't in the spread."}, "known_errors": ["Against measurements on small molecules, ωB97M-V missed three of our five marks. Its reaction enthalpies are off by 7 kJ/mol on average (8%) in 27 cases with no transition metal, which passed, and by 20 (24%) in 14 with one, which missed. Its 16 rates of abstraction are off threefold on average, which passed. Its 12 other rates are off twentyfold, and their changes between like cases by 106%, which missed. The worst are its only two of transition metals: Ti(NMe2)4 with NH3 is ten million times too slow, for no known reason, and Fe(CO)4 with H2, which changes spin, 20,000 times too fast. Its 20 activation energies are off by 7 kJ/mol (42%), which missed. In that order CCSD(T), which lacks that Ti case, is off by 6%, 16%, elevenfold, eightfold and 21%. Four more cases have no calculated rate. Nearly all the rates are of silanes and germanes, and none is of Mo, W, Ru, Rh or Ir, nor of an exchange between centres, a silylation, an addition to an oxo or a transfer of O.", "In 47 random cases with a rate, most of them small, a separate search from other random starts gave one over ten times higher in 1 (2%), by 300,000 times, and over ten times lower in 2.", "DFT refines only the potential's lowest saddle for a stage, unless that fails. "], "molecules": {"Sn(CH3)4": {"spin": "singlet", "reacting_bonds": ["Sn–C 2.14 Å, order 1.02"], "charges_e": ["Sn +0.52"], "dipole_D": 0.0, "symmetry_number": 12}, "SiCl2": {"spin": "singlet", "dipole_D": 0.89, "symmetry_number": 2}, "Sn(SiCl2CH3)(CH3)3": {"spin": "singlet", "reacting_bonds": ["Sn–Si 2.53 Å, order 0.85", "Si–C 1.86 Å, order 1.16"], "charges_e": ["Sn +0.40", "Si +0.24"], "dipole_D": 2.58, "symmetry_number": 1}}, "the_parted_bond_in_the_product": "Sn–C 3.79 Å, order 0.00", "reaction_enthalpy_at_298_K_kJ_mol": {"ωB97M-V": -184.5, "PW6B95-D3(BJ)": -192.3, "PBE0-D3(BJ)": -209.5, "r²SCAN-D4": -208.0, "CCSD(T)": -190.6, "range": "25.0 kJ/mol, 13% of their mean size", "signs": "agree"}, "of_which_zero_point_kJ_mol": 7.9, "reaction_entropy_at_298_K_J_mol_K": -153.2, "ωB97M-V_reaction_free_energy_at_1_bar_kJ_mol": {"100 °C": -126.5, "200 °C": -110.1, "300 °C": -93.7, "400 °C": -77.3}, "paths": [{"whole_spin": "singlet", "tries": 128, "path": "The lowest found. A lower one may exist.", "stages": [{"saddle_between": "the reactants' complex and the product, by descents on the potential, whose saddle is like this one", "imaginary_mode_cm-1": "299i", "enthalpy_over_the_free_reactants_at_298_K_kJ_mol": {"ωB97M-V": 52.3, "PW6B95-D3(BJ)": 39.5, "PBE0-D3(BJ)": 30.5, "r²SCAN-D4": 27.9, "CCSD(T)": 49.2, "range": "24.4 kJ/mol, 61% of their mean size", "signs": "agree"}, "of_which_zero_point_kJ_mol": 4.5, "entropy_at_298_K_J_mol_K": -171.6, "parting": ["Sn–C 2.40 Å, order 0.48"], "forming": ["Sn–Si 2.70 Å, order 0.47", "Si–C 2.22 Å, order 0.65"], "charge_on_the_first_reactants_atoms_e": 0.22, "structure_Å": "Sn 0.00 0.00 0.00; C 0.57 1.76 -1.07; H 0.60 1.53 -2.14; H 1.57 2.11 -0.76; H -0.15 2.58 -0.91; C -2.01 -0.45 -0.50; H -2.18 -1.53 -0.46; H -2.25 -0.07 -1.51; H -2.68 0.03 0.23; C 0.17 1.29 2.02; H 1.21 1.56 1.76; H -0.54 2.03 1.61; H 0.11 1.40 3.11; C 1.56 -1.42 -0.20; H 2.11 -1.26 -1.14; H 2.26 -1.30 0.65; H 1.16 -2.44 -0.17; Cl -2.07 -0.09 3.67; Si -0.43 -0.78 2.55; Cl 1.14 -0.95 3.94"}]}], "rates": {"°C": [100, 200, 300, 400], "log10_rate_constant_cm3_per_molecule_and_s": {"ωB97M-V": [-22.7, -21.0, -19.8, -19.0], "PW6B95-D3(BJ)": [-20.9, -19.6, -18.7, -18.0], "PBE0-D3(BJ)": [-19.7, -18.6, -17.9, -17.3], "r²SCAN-D4": [-19.3, -18.3, -17.6, -17.1], "CCSD(T)": [-22.3, -20.7, -19.6, -18.8], "range": [3.4, 2.7, 2.2, 1.9]}, "ωB97M-V_log10_chance_per_collision": [-13.1, -11.5, -10.4, -9.6], "ωB97M-V_limited_at_300_°C_by": "a saddle", "ωB97M-V_tunnelling_factor_at_the_highest_saddle": [1.1, 1.0, 1.0, 1.0]}, "doubts": ["A single product has to lose its energy in collisions, so at a reactor's low pressure the rate can be far lower, or the product may fall apart in another way."], "run_times": ["search over shapes, conformers and spins, with the learned potential OrbMol-v2, 3 runs (3 to 20 atoms): 10 to 65 s each on 4 vCPUs (AMD EPYC).", "ωB97X-D3(BJ) relaxations and vibrations, and single points in four functionals, in PySCF, 2 runs (17 to 20 atoms): 384 to 1,015 s each on 8 vCPUs (AMD EPYC).", "ωB97X-D3(BJ) relaxations and vibrations, and single points in four functionals, in PySCF (3 atoms): 74 s on 4 vCPUs (AMD EPYC).", "search for a reaction's path, with the learned potential OrbMol-v2, 2 runs (20 atoms): 632 to 720 s each on 16 vCPUs (AMD EPYC).", "ωB97X-D3(BJ) saddle search and vibrations, and single points in four functionals, in PySCF (20 atoms): 1,528 s on 8 vCPUs (AMD EPYC).", "CCSD(T) in a triple-zeta basis, and MP2 in that and a quadruple-zeta one, in PySCF, 2 runs (20 atoms): 3,291 to 7,024 s each on 32 vCPUs (AMD EPYC).", "CCSD(T) in a triple-zeta basis, and MP2 in that and a quadruple-zeta one, in PySCF (17 atoms): 1,463 s on 16 vCPUs (AMD EPYC).", "CCSD(T) in a triple-zeta basis, and MP2 in that and a quadruple-zeta one, in PySCF (3 atoms): 32 s on 4 vCPUs (AMD EPYC)."]}